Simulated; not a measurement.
{"formula": "CsBi4F13", "space_group": "I-4", "property": "band gap", "method": {"name": "HSE06, without phonons or spin–orbit coupling, but for the values that name the coupling", "program": "dft", "known_error": "In our tests on 56 compounds of Tl, Pb or Bi, HSE06 without spin–orbit coupling missed the measured gap by 0.5 eV on average, and was usually too wide."}, "notes": ["HSE06's band edges were sought on its k-mesh, at points where the ground state's bands lie at or near their edges, and where its own levels pointed to a narrower gap. So a place that symmetry doesn't fix is usually taken from those bands, and is only rough.", "The change that spin–orbit coupling makes to the gap is from HSE06 made self-consistent with it.", "In our tests on 16 gaps under 4 eV, HSE06 with the coupling was 0.2 eV narrower than measured on average, and it can be 1 eV narrower in an ionic crystal.", "Coordinates of k are in the reciprocal axes of the conventional cell."], "values": {"band_gap_eV": 6.47, "gap_type": "indirect", "valence_top_at": "Γ", "conduction_bottom_at": "near k = (0, 0, 0.58)", "least_direct_gap_eV": 6.69, "least_direct_gap_at": "near k = (0, 0, 0.52)", "band_gap_with_spin_orbit_eV": 5.74, "least_direct_gap_with_spin_orbit_eV": 5.94}, "structure": {"cell": {"a": 9.289, "c": 6.562}, "sites": [["Cs", "2a", 0, 0, 0], ["Bi", "8g", 0.0429, 0.3049, 0.5013], ["F", "2c", 0, 0.5, 0.25], ["F", "8g", 0.0588, 0.3595, 0.8926], ["F", "8g", 0.0942, 0.8536, 0.6472], ["F", "8g", 0.1171, 0.7528, 0.2769]], "relaxed_in": "r²SCAN", "starting_structure": "a guess, made by putting other elements into another crystal's structure, and relaxing or resizing it with learned potentials"}, "ground_state": {"method": "r²SCAN", "program": "dft", "energy_above_hull_meV_per_atom": 12, "band_gap_eV": 5.61, "band_gap_with_spin_orbit_eV": 4.87, "magnetic_order": "none"}, "run_times": {"this_property": ["HSE06 single point with band energies, 2 runs (18 atoms, 3×3×3 k-mesh): 33 s (bands at 4 k-points) and 48 s (bands at 7 k-points) on 16 vCPUs (Intel Xeon).", "HSE06+SOC single point with band energies (18 atoms, 3×3×3 k-mesh, bands at 4 k-points): 3.7 min on 32 vCPUs (Intel Xeon).", "Together these used 2.3 vCPU-hours."]}}